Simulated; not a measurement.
{"title": "Diffusion of Cu through ordered Ti₂CN, as an interstitial", "series": ["Cu in conducting nitrides, between the sites", "Guests in ordered Ti₂CN, between the sites"], "method": "Plane-wave PAW DFT in our DFT code, in a neutral periodic cell of the ideal crystal, of fixed size, at 0 K, with no zero-point energy or spin–orbit coupling. The learned potential PET-OMat-S 1.0 proposed starting structures, and gives none of the values. r²SCAN relaxed them with quicker settings: a 2×2×2 k-mesh, a smearing of 0.2 eV, coarser grids, larger cores for a host's late metals, and plane waves that fade out around 390 eV. r²SCAN's energies are single points at those structures, on a 6×6×6 mesh (interpolated from a coarser one) with that cutoff at 510 eV and a search for lower electronic and magnetic states, and are extrapolated from a smearing of 0.1 eV to none. PBEsol, RPBE and optB86b-vdW gave single points on the coarse mesh, with spin only where r²SCAN has moments and with those structures stretched to each one's own lattice, and take r²SCAN's correction for the mesh. HSE06 did likewise at r²SCAN's lattice, for r²SCAN's lowest form and highest saddle alone, though a hybrid on so coarse a mesh is unreliable in a conductor.", "search": "The potential found 7 forms and tried 29 paths between them. r²SCAN then made 10 relaxations, screened the saddles that could matter by single points, and made 3 climbing-image elastic bands, from bent starts. No saddle's vibrations were calculated. The search lets the guest push out a host atom that stays near, but adds no other defect to the ideal crystal. This is diffusion through the perfect lattice, while in a real film grain boundaries are often much faster.", "definitions": "The migration barrier is the highest saddle of the lowest path found on which the guest can travel without end, over the defect's lowest form. The highest saddle over the guest's own element is the solution energy plus the barrier. The guest comes from face-centred cubic Cu. The host's formation energy takes its carbon from diamond. A relaxation volume is by how much the defect would swell the crystal at a fixed shape (which the bulk modulus also assumes), and directions are on the conventional cell's three axes.", "known_errors": "Interstitials' barriers in compounds haven't been checked against measurements. In tests, a final mesh 1.6 times as dense moved 9 barriers by 0.01 eV on average (0.4% of their size, and 0.03 eV at most), and 21 vacancies' formation energies by 0.03 eV on average (1.4% of their size, and 0.13 eV at most). Cells of twice the size moved 14 barriers by 0.09 eV on average (3.0% of their size, and 0.39 eV at most), and 12 vacancies' formation energies by 0.07 eV on average (2.3% of their size, and 0.29 eV at most). VASP in our DFT code's place moved 7 barriers by 0.01 eV on average (0.3% of their size, and 0.02 eV at most), and 4 vacancies' formation energies by 0.01 eV on average (0.3% of their size, and 0.02 eV at most). The search can miss a lower path or form. Of 53 routes that a test searched again, twice as hard and with other potentials, 4 ended with a saddle or a resting form over 0.1 eV lower, and 2 with one that much higher, by up to 23% of the barrier. ", "host": {"name": "ordered Ti₂CN", "structure": "rock salt with C and N in the γ-LiFeO₂ order, as a model of the random alloy", "space_group": "I4_1/amd (141)", "r²SCAN lattice constants, Å": [4.272, 4.272, 8.582], "r²SCAN bulk modulus, GPa": 280, "supercell": "128 sites, at least 12.08 Å from their images", "formation energy, eV per atom": {"r²SCAN": -1.54, "PBEsol": -1.47, "RPBE": -1.24, "optB86b-vdW": -1.49}, "r²SCAN mean Bader charges, e": {"Ti": 1.83, "C": -1.9, "N": -1.76}}, "values": {"migration barrier, eV": {"r²SCAN": 1.49, "PBEsol": 1.5, "RPBE": 1.35, "optB86b-vdW": 1.42, "HSE06": 1.47}, "solution energy, eV": {"r²SCAN": 6.63, "PBEsol": 6.63, "RPBE": 6.47, "optB86b-vdW": 6.63}, "highest saddle over the guest's own element, eV": {"r²SCAN": 8.12, "PBEsol": 8.13, "RPBE": 7.82, "optB86b-vdW": 8.06}, "directions": "That barrier is for travel along [1 0 0] or any equivalent.", "migration barrier in all three dimensions, eV": {"r²SCAN": 1.61, "PBEsol": 1.63, "RPBE": 1.49, "optB86b-vdW": 1.54}, "agreement": "r²SCAN, PBEsol, RPBE and optB86b-vdW put the migration barrier from 1.35 to 1.50 eV, a spread of 10% of r²SCAN's value."}, "rates": {"about": "Each is log₁₀ of a rate in s⁻¹, as ν exp(−E/kT) with that functional's energy. ν is 5 THz, the frequency in a sine-shaped well of the limiting hop's r²SCAN height, length and mass. That leaves out the entropy and the number of equivalent hops, which can add two or more decades, and an error of 0.1 eV is 0.75 decades at 400 °C.", "one interstitial's passages over the highest saddle": {"100 °C": {"r²SCAN": -7.4, "PBEsol": -7.5, "RPBE": -5.5, "optB86b-vdW": -6.5}, "400 °C": {"r²SCAN": 1.6, "PBEsol": 1.5, "RPBE": 2.6, "optB86b-vdW": 2.1}, "800 °C": {"r²SCAN": 5.7, "PBEsol": 5.7, "RPBE": 6.4, "optB86b-vdW": 6.0}}}, "the lowest form, in r²SCAN": {"form": "The guest lies off the sites, 1.82 Å from the nearest.", "guest's nearest atoms' distances, Å": {"N": [1.93, 1.93], "C": [1.94, 1.94], "Ti": [2.18, 2.18, 2.21, 2.21]}, "guest's Bader charge, e": 0.34, "guest's Bader volume, Å³": 8.0, "guest's moment, μB": 0.0, "relaxation volume, Å³": 17.3, "atoms around the guest (x y z from it, Å)": "N 1.13 -1.09 1.12; N -1.13 -1.08 -1.12; C -1.10 1.15 1.10; C 1.10 1.15 -1.11; Ti 1.30 -1.19 -1.28; Ti -1.31 -1.18 1.28; Ti 1.22 1.36 1.24; Ti -1.22 1.36 -1.24"}, "the highest saddle, in r²SCAN": {"on a hop in which": "the guest moves 2.14 Å", "guest's nearest atoms' distances, Å": {"N": [1.76], "C": [1.82], "Ti": [2.04, 2.13]}, "guest's Bader charge, e": 0.26, "guest's Bader volume, Å³": 9.0, "guest's moment, μB": 0.0, "relaxation volume, Å³": 18.6, "atoms around the guest (x y z from it, Å)": "N -1.41 0.00 1.06; C 1.08 0.00 -1.47; Ti 1.53 0.00 1.34; Ti -1.38 0.00 -1.63; C 1.03 -2.07 0.91; C 1.03 2.07 0.91; Ti -1.18 2.13 0.94; Ti -1.18 -2.13 0.94; Ti 1.01 2.10 -1.26; Ti 1.01 -2.10 -1.26; N -1.18 -2.11 -1.33; N -1.18 2.11 -1.33; Ti -1.21 0.00 3.10; N 1.02 0.00 3.17; N 3.33 0.00 0.88; Ti 3.18 0.00 -1.35; Ti -3.36 0.00 0.87"}, "path": {"about": "Energies here are r²SCAN's with the quicker settings, over form A, which is the lowest with the final ones. These hops can be repeated without end, and each round advances the guest by 2.14 Å along [1 0 0] on average.", "forms": {"A": {"energy, eV": 0.0, "form": "The guest lies off the sites, 1.82 Å from the nearest."}}, "hops": [{"from": "A", "to": "A", "in which": "the guest moves 2.14 Å", "top, eV": 1.52}]}, "run_times": ["r²SCAN relaxation of the perfect supercell, in our DFT code (128 atoms): 63 s on 16 vCPUs (AMD EPYC).", "r²SCAN single points at the full cutoff, on the fine mesh with a search for lower electronic states, and on the coarse mesh, in our DFT code, 2 runs (128 to 129 atoms): 909 to 1,122 s each on 16 vCPUs (AMD EPYC).", "single points in PBEsol, RPBE, optB86b-vdW, in our DFT code, 2 runs (128 to 129 atoms): 143 to 415 s each on 8 vCPUs (AMD EPYC).", "relaxations of a reference crystal or molecule in each functional, in our DFT code, 10 runs (1 to 8 atoms): 5 to 119 s each on 8 vCPUs (AMD EPYC).", "a search for forms and paths with the learned potential PET-OMat-S 1.0, which only proposes structures (129 atoms): 256 s on 8 vCPUs (Intel Xeon).", "a stretch of the search for the lowest path, which is many r²SCAN relaxations and elastic bands, in our DFT code (129 atoms): 972 s on 16 vCPUs (AMD EPYC).", "r²SCAN single points at the full cutoff, on the fine mesh with a search for lower electronic states, and on the coarse mesh, in our DFT code, 2 runs (129 atoms): 664 to 840 s each on 32 vCPUs (AMD EPYC).", "single points in HSE06, in our DFT code (129 atoms): 49 s on one H200."]}